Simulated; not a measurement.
{"material": "Im-3m W(100) on Ia-3 In₂O₃(100)", "family": "metals on semiconductors and insulators", "design": {"substrate": "In2O3", "film": "W", "fit": 1}, "method": "One abrupt interface between two stoichiometric slabs in vacuum, at 0 K, with the film strained to the substrate. Indices are on the axes of each space group's standard setting. Each crystal was relaxed beforehand in r²SCAN+rVV10 in VASP. The learned potential PET-MAD ranked its faces and endings, and with D3 chose the arrangement, and but for magnetic metals and some other magnets set the film's thinning and inner displacements and each slab's far face, which DFT holds as they are. r²SCAN+rVV10 in our DFT code (PAW, 480 eV, dipole correction) relaxed up to 6 Å on each side of the interface, and the same atoms of each slab alone, for up to three pairs of endings. The values are those of the pair with the highest work of separation less the cost of its two cuts, which is the potential's less what the bare slabs gain in DFT. That pair's bare substrate is then looked up in a table, made once beforehand, of the slabs that this library's calculations relaxed for the same cut of that face. The lowest in the same cell and on the same k-mesh is taken, unless one on another mesh, or in a smaller cell that tiles this one, is clearly lower. Any with more paired anions is passed over. The table's slab is run as it stands, in this cell and on this k-mesh, and here it's 0.41 J/m² lower than the search's own. So the work of separation, the substrate's bare levels and the dipole are that slab's. The bare film is the search's own, and may not be its lowest. The field that carries the joined cell's band edges to the interface is still fitted with the search's own slab. Band edges are those of the unstrained bulk crystals in HSE06, plus any spin–orbit shift, lined up by the atoms' potentials in each slab's middle, and followed to the interface along any field there. The spin–orbit shifts of In₂O₃ are from r²SCAN in VASP.", "check_against_measurements": {"summary": "The barriers were compared with published measurements on 249 pairs, whatever face was measured and with a pair's two barriers related by its measured gap, and were 0.45 eV off for electrons and 0.53 for holes (root mean square), with the largest misses on wide gaps. Their differences between two substrates under one metal beat predicting none, though for electrons only narrowly without the gaps of over 5 eV, but those between two metals on one substrate didn't: they were 0.44 eV off against 0.38, though 70% of those measured at 0.2 eV or more had the right sign. The works were compared with those of 62 pairs, mostly from liquid drops on ceramics or glass and then raised by 28% (the median by which the solid metals' calculated surface energies exceed their liquids' measured surface tensions), and were 0.76 J/m² too high on average, most of all on nitrides, SiC and diamond, and their differences were worse than predicting none (1.04 against 0.54 J/m²). The dipole is unchecked. Where two metals' barriers were calculated to differ by 0.65 eV or more, the measured difference was typically a third of that, so a ranking of metals is the calculation's, and may not hold in real contacts. The 25 electron barriers that were calculated at 0.6 eV or less, with 1.5 eV or more for holes, were 0.5 eV too low on average. About a fifth of the library was added after this comparison: most of its magnets, ordered alloys and semimetals, every crystal of over 24 atoms, and those with Pr, Nd or a noble gas. Eleven electron barriers with those metals, seven of them Cr's, were then 0.77 eV off, or 0.43 without Cr on BN, which was 2.2 eV too low. Three more were stopped unfinished.", "properties": {"electron barrier": {"bar": "missed, with an error in a change of substrate of 0.63 eV, against a bar of 0.40 and 1.31 for predicting no change", "least_change_taken_as_resolved": "0.65 eV"}, "hole barrier": {"bar": "missed, with an error in a change of substrate of 0.80 eV, against a bar of 0.40 and 1.71 for predicting no change", "least_change_taken_as_resolved": "0.8 eV"}}, "failed": {"a barrier's change between two metals on one substrate": "an error of 0.44 eV, against a bar of 0.40 and 0.38 for predicting no change", "work of separation": "an error in a change of 1.04 J/m², against a bar of 0.45 and 0.54 for predicting no change"}}, "known_limit": "Against measurements of liquid metals on crystals with a gap, this method's works of separation did worse than predicting no change. They are those of ideal, clean faces, and can be many times the measured ones, above all on diamond, SiC and nitrides.", "warnings": ["Only those faces of In₂O₃ that have small cells were tried, so it may have one of lower energy.", "Nothing tests how far the two crystals would react in time, or whether this interface could be grown. Other faces, endings or oxygen contents can give very different values."], "caution": "Some of these results are doubtful; see the notes after them.", "substrate": {"formula": "In2O3", "space_group": "Ia-3", "lattice_lengths_A": [10.15, 10.15, 10.15], "face": "(100)", "cells_in_the_ending": 1, "outer_planes_before_relaxing": "O, In₂ at 1.2 Å, In₂ at 1.5 Å, O₇ at 2.4 Å (the cut goes through a plane of O₈, and leaves it partly filled, with O)", "on_the_relaxed_bare_face": "each element's outermost atom lies at a depth of 0.0 Å for O and 1.2 Å for In", "hse06_gap_eV": 2.6, "r2scan_rvv10_gap_without_spin_orbit_coupling_eV": 1.61, "spin_orbit_coupling_included": true, "bare_ionisation_energy_eV": 8.23, "bare_electron_affinity_eV": 5.63}, "film": {"formula": "W", "space_group": "Im-3m", "lattice_lengths_A": [3.159, 3.159, 3.159], "face": "(100)", "cells_in_the_ending": 1, "outer_planes_before_relaxing": "W, W at 1.6 Å", "note": "The lattice lengths are the unstrained crystal's, and the bare levels the strained film's.", "bare_work_function_eV": 4.37}, "fit": "10 cells of W(100) on 1 of In₂O₃(100), with [013] along [001], in 103.0 Å² and 240 atoms; the film is strained by +1.6% and +1.6% in the plane and −1.1% along its normal", "values": {"electron_barrier_eV": -0.41, "hole_barrier_eV": 3.01, "work_of_separation_J_per_m2": 3.09, "shortest_distance_across_A": 1.93, "interface_dipole_eV": -0.85}, "standard_errors": {"electron_barrier_eV": 0.41, "hole_barrier_eV": 0.41, "interface_dipole_eV": 0.41}, "definitions": {"electron_barrier_eV": "The substrate's conduction edge less the Fermi level.", "hole_barrier_eV": "The Fermi level less the substrate's valence edge.", "work_of_separation_J_per_m2": "The energy to part the interface into two relaxed slabs, with the film still strained.", "shortest_distance_across_A": "The shortest distance between an atom of the substrate and one of the film.", "interface_dipole_eV": "How far joining raises the film's levels against the substrate's, from where a common vacuum level puts them.", "standard_errors": "Rough allowances for tied endings, a field in a slab, charge in r²SCAN's bands or a semimetal's gap on the k-mesh. They aren't statistical, and leave out the method's own error."}, "search": ["the learned potential PET-MAD, with D3's dispersion, relaxed 32 placings of 2 pairs of endings, and has a work of separation of 3.38 J/m² for this one, against its own bare slabs", "In₂O₃ ends, before relaxing and in one cell of its face, in O, In₂ at 1.2 Å, In₂ at 1.5 Å, O₇ at 2.4 Å (the cut goes through a plane of O₈, and leaves it partly filled, with O)"], "other_endings": ["with In₂O₃ ending in O₂, In₂ at 1.2 Å, In₂ at 1.5 Å, O₆ at 2.3 Å (the cut goes through a plane of O₈, and leaves it partly filled, with O₂), the search's own cells rank 1.15 J/m² behind in the same DFT, and that pair was taken no further"], "bonding": "shortest distance across 1.93 Å (W–O, the film's atom first); contacts within 1.17 times their covalent radii and 0.7 Å of both atoms' shortest: W–O 14.6 per nm² at 1.93–2.58 Å, W–In 7.8 per nm² at 2.74–3.04 Å", "structure": {"cell_A": [[10.15, 0.0, 0.0], [0.0, 10.15, 0.0], [0.0, 0.0, 48.0]], "symbols": "O In In In In O O O O O O O O O O O In In In In In In In In O O O O O O O O O O O O In In In In In In In In O O O O O O O O O O O O In In In In In In In In O O O O O O O O O O O O In In In In In In In In O O O O O O O O O O O O In In In In In In In In O O O O O O O O O O O O In In In In In In In In O O O O O O O O O O O O In In In In In In In In O O O O O O O O O O O In In In In O W W W W W W W W W W W W W W W W W W W W W W W W W W W W W W W W W W W W W W W W W W W W W W W W W W W W W W W W W W W W W W W W W W W W W W W W W W W W W W W W", "substrate_atoms": 160, "positions_from_the_learned_potential_A": [[9.06, 6.18, 7.43], [4.91, 7.55, 8.96], [9.81, 7.58, 8.64], [2.46, 0.05, 9.17], [8.01, 5.12, 8.85], [1.59, 8.31, 9.08], [9.25, 3.57, 9.65], [6.76, 7.0, 9.19], [3.76, 1.6, 9.54], [3.71, 6.11, 9.74], [8.89, 9.05, 9.73], [6.85, 0.97, 9.73], [6.5, 4.15, 9.92], [1.1, 1.17, 10.18], [9.12, 6.37, 10.31], [4.01, 9.01, 10.04], [7.69, 7.78, 11.04], [7.72, 2.53, 10.76], [2.57, 2.4, 11.1], [2.56, 7.49, 10.99], [5.23, 0.53, 10.87], [10.04, 4.73, 11.18], [10.08, 9.92, 11.16], [5.19, 5.23, 11.07], [9.01, 1.28, 12.05], [3.97, 3.8, 11.97], [6.16, 8.99, 11.95], [1.17, 6.22, 11.99], [3.58, 1.02, 12.35], [1.59, 8.98, 12.24], [6.66, 6.25, 12.29], [8.54, 3.94, 12.42], [3.91, 6.59, 12.44], [6.3, 1.67, 12.41], [8.94, 8.68, 12.57], [1.24, 3.5, 12.35], [2.58, 5.07, 13.23], [7.54, 0.09, 13.22], [9.78, 2.54, 13.57], [0.34, 7.61, 13.55], [5.43, 7.64, 13.52], [4.77, 2.49, 13.57], [7.59, 5.09, 13.89], [2.55, 10.12, 13.88], [6.28, 3.51, 14.65], [3.87, 8.58, 14.65], [1.2, 1.57, 14.65], [8.95, 6.64, 14.65], [6.64, 9.04, 14.74], [8.58, 1.11, 14.74], [3.51, 3.96, 14.74], [1.57, 6.19, 14.74], [1.11, 8.95, 15.11], [6.19, 6.28, 15.11], [3.96, 1.2, 15.11], [9.04, 3.87, 15.11], [2.54, 2.54, 16.08], [2.54, 7.61, 16.08], [7.61, 7.61, 16.08], [7.61, 2.54, 16.08], [0.0, 5.42, 16.08], [5.08, 9.81, 16.08], [5.08, 4.73, 16.08], [0.0, 0.34, 16.08], [3.96, 6.28, 17.05], [9.04, 8.95, 17.05], [1.11, 3.87, 17.05], [6.19, 1.2, 17.05], [8.58, 6.19, 17.42], [6.64, 3.96, 17.42], [1.57, 1.11, 17.42], [3.51, 9.04, 17.42], [8.95, 1.57, 17.51], [1.2, 6.64, 17.51], [3.87, 3.51, 17.51], [6.28, 8.58, 17.51], [7.61, 0.0, 18.28], [2.54, 5.08, 18.28], [4.73, 7.61, 18.62], [5.42, 2.54, 18.62], [0.34, 2.54, 18.62], [9.81, 7.61, 18.62], [2.54, 0.0, 18.96], [7.61, 5.08, 18.96], [1.2, 8.58, 19.73], [8.95, 3.51, 19.73], [6.28, 6.64, 19.73], [3.87, 1.57, 19.73], [1.57, 3.96, 19.82], [3.51, 6.19, 19.82], [8.58, 9.04, 19.82], [6.64, 1.11, 19.82], [6.19, 3.87, 20.18], [1.11, 1.2, 20.18], [9.04, 6.28, 20.18], [3.96, 8.95, 20.18], [7.61, 7.61, 21.15], [7.61, 2.54, 21.15], [2.54, 2.54, 21.15], [2.54, 7.61, 21.15], [5.08, 0.34, 21.15], [0.0, 4.73, 21.15], [0.0, 9.81, 21.15], [5.08, 5.42, 21.15], [9.04, 1.2, 22.12], [3.96, 3.87, 22.12], [6.19, 8.95, 22.12], [1.11, 6.28, 22.12], [3.51, 1.11, 22.49], [1.57, 9.04, 22.49], [6.64, 6.19, 22.49], [8.58, 3.96, 22.49], [3.87, 6.64, 22.58], [6.28, 1.57, 22.58], [8.95, 8.58, 22.58], [1.2, 3.51, 22.58], [2.51, 5.08, 23.3], [7.57, 10.11, 23.32], [9.9, 2.47, 23.6], [0.28, 7.54, 23.66], [5.37, 7.68, 23.7], [4.74, 2.54, 23.64], [7.66, 5.14, 23.98], [2.55, 10.14, 23.99], [6.28, 3.63, 24.83], [3.81, 8.64, 25.0], [1.26, 1.5, 24.82], [8.93, 6.6, 25.05], [6.6, 9.04, 24.99], [8.64, 1.03, 24.8], [3.44, 3.91, 24.8], [1.52, 6.15, 24.91], [1.03, 8.86, 25.18], [6.19, 6.36, 25.2], [3.99, 1.21, 25.26], [9.16, 3.84, 25.14], [2.63, 2.48, 26.23], [2.33, 7.68, 26.3], [7.5, 7.55, 26.42], [7.72, 2.53, 25.91], [0.06, 5.24, 26.23], [5.01, 9.86, 26.35], [4.88, 4.97, 25.91], [10.04, 0.14, 26.08], [3.78, 6.39, 26.96], [8.86, 8.86, 27.38], [1.33, 3.78, 27.24], [6.38, 1.26, 26.88], [7.46, 5.93, 27.91], [4.07, 0.71, 28.36], [2.82, 8.66, 28.29], [8.17, 3.02, 27.93], [0.83, 6.57, 27.72], [4.22, 3.65, 27.43], [6.06, 8.6, 27.88], [7.52, 0.16, 28.28], [2.62, 5.19, 28.18], [6.07, 3.08, 28.3], [0.44, 1.23, 28.37], [9.93, 4.64, 29.28], [7.4, 0.23, 40.57], [9.43, 9.37, 39.22], [7.4, 0.23, 37.57], [9.43, 9.37, 36.05], [7.41, 0.23, 34.45], [9.42, 9.38, 32.92], [7.42, 0.2, 31.26], [8.41, 2.33, 29.87], [8.42, 7.34, 40.57], [0.29, 6.33, 39.22], [8.41, 7.34, 37.57], [0.29, 6.32, 36.05], [8.42, 7.34, 34.46], [0.28, 6.33, 32.92], [8.39, 7.32, 31.31], [9.51, 9.11, 29.83], [9.43, 4.29, 40.57], [1.31, 3.28, 39.22], [9.43, 4.29, 37.57], [1.31, 3.28, 36.05], [9.42, 4.29, 34.46], [1.28, 3.29, 32.93], [9.42, 4.36, 31.3], [0.37, 6.53, 29.72], [4.36, 9.37, 40.57], [6.38, 8.36, 39.22], [4.35, 9.37, 37.57], [6.38, 8.35, 36.05], [4.35, 9.37, 34.49], [6.4, 8.34, 32.96], [4.39, 9.29, 31.43], [5.14, 1.13, 29.97], [5.37, 6.32, 40.57], [7.4, 5.31, 39.22], [5.37, 6.32, 37.57], [7.4, 5.31, 36.05], [5.37, 6.32, 34.47], [7.39, 5.3, 32.93], [5.36, 6.3, 31.32], [6.25, 8.28, 29.86], [6.39, 3.28, 40.57], [8.41, 2.27, 39.22], [6.38, 3.28, 37.57], [8.41, 2.26, 36.05], [6.39, 3.27, 34.47], [8.42, 2.26, 32.92], [6.41, 3.27, 31.35], [7.3, 5.48, 29.7], [1.31, 8.35, 40.57], [3.34, 7.34, 39.22], [1.31, 8.35, 37.57], [3.34, 7.34, 36.05], [1.3, 8.36, 34.47], [3.33, 7.32, 32.97], [1.32, 8.38, 31.38], [2.6, 0.1, 29.62], [2.33, 5.31, 40.57], [4.35, 4.3, 39.22], [2.32, 5.31, 37.57], [4.35, 4.29, 36.05], [2.31, 5.31, 34.46], [4.34, 4.3, 32.98], [2.31, 5.38, 31.33], [3.25, 7.55, 29.85], [3.34, 2.26, 40.57], [5.37, 1.25, 39.22], [3.34, 2.26, 37.57], [5.37, 1.25, 36.05], [3.33, 2.27, 34.47], [5.38, 1.25, 32.96], [3.32, 2.29, 31.39], [4.33, 4.26, 30.05], [0.3, 1.25, 40.57], [2.32, 0.24, 39.22], [0.29, 1.25, 37.57], [2.32, 0.23, 36.05], [0.29, 1.25, 34.44], [2.3, 0.24, 32.91], [0.33, 1.24, 31.27], [1.27, 3.33, 29.85]], "relaxed_positions_A": [[9.06, 6.18, 7.43], [4.91, 7.55, 8.96], [9.81, 7.58, 8.64], [2.46, 0.05, 9.17], [8.01, 5.12, 8.85], [1.59, 8.31, 9.08], [9.25, 3.57, 9.65], [6.76, 7.0, 9.19], [3.76, 1.6, 9.54], [3.71, 6.11, 9.74], [8.89, 9.05, 9.73], [6.85, 0.97, 9.73], [6.5, 4.15, 9.92], [1.1, 1.17, 10.18], [9.12, 6.37, 10.31], [4.01, 9.01, 10.04], [7.69, 7.78, 11.04], [7.72, 2.53, 10.76], [2.57, 2.4, 11.1], [2.56, 7.49, 10.99], [5.23, 0.53, 10.87], [10.04, 4.73, 11.18], [10.08, 9.92, 11.16], [5.19, 5.23, 11.07], [9.01, 1.28, 12.05], [3.97, 3.8, 11.97], [6.16, 8.99, 11.95], [1.17, 6.22, 11.99], [3.58, 1.02, 12.35], [1.59, 8.98, 12.24], [6.66, 6.25, 12.29], [8.54, 3.94, 12.42], [3.91, 6.59, 12.44], [6.3, 1.67, 12.41], [8.94, 8.68, 12.57], [1.24, 3.5, 12.35], [2.58, 5.07, 13.23], [7.54, 0.09, 13.22], [9.78, 2.54, 13.57], [0.34, 7.61, 13.55], [5.43, 7.64, 13.52], [4.77, 2.49, 13.57], [7.59, 5.09, 13.89], [2.55, 10.12, 13.88], [6.28, 3.51, 14.65], [3.87, 8.58, 14.65], [1.2, 1.57, 14.65], [8.95, 6.64, 14.65], [6.64, 9.04, 14.74], [8.58, 1.11, 14.74], [3.51, 3.96, 14.74], [1.57, 6.19, 14.74], [1.11, 8.95, 15.11], [6.19, 6.28, 15.11], [3.96, 1.2, 15.11], [9.04, 3.87, 15.11], [2.54, 2.54, 16.08], [2.54, 7.61, 16.08], [7.61, 7.61, 16.08], [7.61, 2.54, 16.08], [0.0, 5.42, 16.08], [5.08, 9.81, 16.08], [5.08, 4.73, 16.08], [0.0, 0.34, 16.08], [3.96, 6.28, 17.05], [9.04, 8.95, 17.05], [1.11, 3.87, 17.05], [6.19, 1.2, 17.05], [8.58, 6.19, 17.42], [6.64, 3.96, 17.42], [1.57, 1.11, 17.42], [3.51, 9.04, 17.42], [8.95, 1.57, 17.51], [1.2, 6.64, 17.51], [3.87, 3.51, 17.51], [6.28, 8.58, 17.51], [7.61, 0.0, 18.28], [2.54, 5.08, 18.28], [4.73, 7.61, 18.62], [5.42, 2.54, 18.62], [0.34, 2.54, 18.62], [9.81, 7.61, 18.62], [2.54, 0.0, 18.96], [7.61, 5.08, 18.96], [1.2, 8.58, 19.73], [8.95, 3.51, 19.73], [6.28, 6.64, 19.73], [3.87, 1.57, 19.73], [1.57, 3.96, 19.82], [3.51, 6.19, 19.82], [8.58, 9.04, 19.82], [6.64, 1.11, 19.82], [6.19, 3.87, 20.18], [1.11, 1.2, 20.18], [9.04, 6.28, 20.18], [3.96, 8.95, 20.18], [7.61, 7.61, 21.15], [7.61, 2.54, 21.15], [2.54, 2.54, 21.15], [2.54, 7.61, 21.15], [5.08, 0.34, 21.15], [0.0, 4.73, 21.15], [0.0, 9.81, 21.15], [5.08, 5.42, 21.15], [9.04, 1.2, 22.12], [3.96, 3.87, 22.12], [6.19, 8.95, 22.12], [1.11, 6.28, 22.12], [3.51, 1.11, 22.49], [1.57, 9.04, 22.49], [6.64, 6.19, 22.49], [8.58, 3.96, 22.49], [3.87, 6.64, 22.58], [6.28, 1.57, 22.58], [8.95, 8.58, 22.58], [1.2, 3.51, 22.58], [2.52, 5.08, 23.39], [7.57, 10.11, 23.33], [9.87, 2.52, 23.64], [0.3, 7.54, 23.68], [5.39, 7.64, 23.72], [4.7, 2.53, 23.66], [7.66, 5.14, 23.99], [2.55, 10.16, 24.02], [6.26, 3.59, 24.62], [3.84, 8.65, 24.95], [1.25, 1.56, 24.81], [8.94, 6.63, 24.92], [6.6, 9.03, 24.94], [8.64, 1.07, 24.79], [3.5, 3.93, 24.91], [1.48, 6.13, 24.96], [1.09, 8.9, 25.17], [6.2, 6.3, 25.21], [3.96, 1.22, 25.31], [9.07, 3.85, 25.21], [2.59, 2.56, 26.31], [2.41, 7.65, 26.22], [7.55, 7.57, 26.31], [7.56, 2.49, 25.86], [-0.15, 5.34, 26.4], [5.02, 9.83, 26.37], [5.08, 4.79, 26.12], [10.08, 0.19, 26.05], [3.88, 6.35, 26.89], [8.89, 8.98, 27.17], [1.27, 3.96, 27.33], [6.47, 1.09, 26.92], [8.13, 5.94, 27.66], [4.24, 0.74, 28.32], [3.07, 8.68, 28.1], [8.56, 2.48, 27.87], [0.87, 6.73, 27.75], [3.98, 3.65, 27.77], [6.17, 8.47, 27.8], [7.69, 0.14, 28.3], [2.64, 5.39, 28.18], [6.67, 3.7, 28.21], [0.78, 1.3, 28.3], [9.77, 4.64, 29.27], [7.64, 0.28, 40.49], [9.66, 9.42, 39.14], [7.63, 0.28, 37.5], [9.66, 9.42, 35.98], [7.64, 0.28, 34.39], [9.65, 9.45, 32.86], [7.62, 0.29, 31.18], [8.7, 2.36, 29.83], [8.65, 7.38, 40.49], [0.53, 6.37, 39.14], [8.65, 7.39, 37.5], [0.53, 6.37, 35.98], [8.64, 7.39, 34.41], [0.54, 6.4, 32.87], [8.65, 7.44, 31.33], [9.94, 9.28, 29.8], [9.67, 4.34, 40.49], [1.54, 3.33, 39.14], [9.66, 4.34, 37.5], [1.54, 3.33, 35.98], [9.65, 4.34, 34.41], [1.52, 3.35, 32.86], [9.64, 4.4, 31.37], [0.46, 6.55, 29.71], [4.59, 9.41, 40.49], [6.62, 8.4, 39.14], [4.59, 9.42, 37.5], [6.62, 8.4, 35.98], [4.59, 9.41, 34.41], [6.62, 8.4, 32.85], [4.61, 9.39, 31.35], [5.34, 1.35, 29.79], [5.61, 6.37, 40.49], [7.63, 5.36, 39.14], [5.6, 6.37, 37.5], [7.63, 5.36, 35.98], [5.6, 6.37, 34.4], [7.6, 5.36, 32.85], [5.58, 6.27, 31.26], [6.39, 8.11, 29.7], [6.62, 3.32, 40.49], [8.65, 2.31, 39.14], [6.62, 3.33, 37.5], [8.65, 2.31, 35.98], [6.61, 3.32, 34.39], [8.64, 2.31, 32.87], [6.65, 3.36, 31.23], [7.84, 5.76, 29.64], [1.55, 8.4, 40.49], [3.57, 7.39, 39.14], [1.54, 8.4, 37.5], [3.57, 7.39, 35.98], [1.54, 8.41, 34.41], [3.59, 7.35, 32.86], [1.58, 8.39, 31.32], [2.83, 0.08, 29.6], [2.56, 5.35, 40.49], [4.59, 4.34, 39.14], [2.56, 5.36, 37.5], [4.59, 4.34, 35.98], [2.56, 5.35, 34.4], [4.58, 4.33, 32.85], [2.55, 5.39, 31.21], [3.64, 7.7, 29.71], [3.58, 2.31, 40.49], [5.6, 1.3, 39.14], [3.57, 2.31, 37.5], [5.6, 1.3, 35.98], [3.57, 2.31, 34.4], [5.63, 1.3, 32.85], [3.51, 2.28, 31.34], [4.4, 3.96, 29.77], [0.53, 1.29, 40.49], [2.56, 0.28, 39.14], [0.53, 1.3, 37.5], [2.56, 0.28, 35.98], [0.52, 1.3, 34.39], [2.55, 0.27, 32.86], [0.56, 1.28, 31.24], [1.36, 3.53, 29.78]], "largest_force_eV_per_A": 0.081}, "notes_on_the_results": {"warnings": ["Alone, the slab of In₂O₃ has states deep in its gap, as a face that isn't fully reconstructed does. Its bare levels, the dipole and the work may therefore be far from a real surface's, and so may the line-up where the crystals hardly bond.", "The Fermi level has reached r²SCAN's own conduction band, whose carriers hold it back, so the barriers are less sure. The edges are read just behind the relaxed atoms.", "A negative barrier's size isn't reliable, since the edges were corrected after the charge had settled, and the k-mesh misses the band's extremum. It means that there is little or no barrier, and that the other is about the gap.", "The joined cell has rearranged, moving an atom of O in In₂O₃ by 2.8 Å, and another search could end elsewhere.", "The crystals have begun to react or mix, and the values include that. These atoms have lost at least half of their shortest bonds to their own crystal, and are bonded to the other: 3 O of In₂O₃ (from In to W) and 1 In of In₂O₃ (from O to W).", "Alone, the slab of In₂O₃ has rearranged, moving an atom of O by 2.9 Å. Its bare levels are that slab's, and the work is measured against it.", "The method joins the film to the table's slab again only where under 0.5 J/m² of work is left, so this joined cell is the search's own, and may not be the lowest. A lower one would have a higher work, and could have another line-up and dipole.", "The comparison with measurements had each search's own bare slabs and joined cell, so it doesn't test a work that is found this way."]}, "run_times": ["structure search with the learned potential PET-MAD and D3 (240 atoms): 793 s on 16 vCPUs (AMD EPYC).", "r²SCAN+rVV10 potentials and edges of a bulk crystal in our DFT code (40 atoms): 42 s on 16 vCPUs (Intel Xeon).", "HSE06 band edges of a bulk crystal in our DFT code (40 atoms): 15 s on 60 vCPUs (AMD EPYC).", "r²SCAN+rVV10 relaxation of a slab in our DFT code, 6 runs (80 to 240 atoms): 199 to 3,678 s each on 16 vCPUs (AMD EPYC, Intel Xeon).", "r²SCAN+rVV10 single point of a slab in our DFT code, 2 runs (240 atoms): 720 to 736 s each on 60 vCPUs (Intel Xeon).", "r²SCAN+rVV10 single point of a slab in our DFT code, 3 runs (80 to 160 atoms): 148 to 361 s each on 16 vCPUs (AMD EPYC, Intel Xeon).", "r²SCAN+rVV10 single point of the table's slab in our DFT code (160 atoms): 214 s on 16 vCPUs (AMD EPYC).", "HSE06 band edges of In₂O₃, at listed points and over the zone, in our DFT code (40 atoms): 23 s on 16 vCPUs (Intel Xeon)."]}